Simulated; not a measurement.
{"formula": "Sc7RhCl12", "space_group": "R-3", "property": "magnetic ground state among collinear orders", "method": {"name": "r²SCAN", "program": "dft", "known_error": "On oxides and halides that come out as metals without a U in our tests, it told rightly whether a magnet has a net moment or is an antiferromagnet in 25 of 44, and gave moments to 32 of 38 that have no magnetic order. Its competing phases and elements may have used any of our builds. Put on one zero, their energies agreed within 0.13 meV per atom in nine of ten, but about one magnetic run in fifty ended in another state."}, "notes": ["The moments are spins alone, and a site's is that within a sphere whose radius is about 0.4 of its atom's shortest bond.", "A label such as Sc1 counts that element's sites, in the structure's order.", "The polarisation is averaged over about 0.1 eV.", "Without a U, r²SCAN can turn an insulating oxide or halide with moments into a metal.", "r²SCAN can give a metal moments that are too large, or that the real one lacks, and can choose the wrong order."], "caution": "Some of these results are doubtful; see the notes after them.", "values": {"magnetic_order": "ferrimagnetic", "kind_of_order_is_decided_in_this_method": false, "net_moment_μB_per_formula_unit": 0.0, "site_moments_μB": {"Sc1": 0.46, "Sc2": [-0.02, -0.07], "Rh": 0.04}, "spin_polarisation_at_fermi_level_percent": 91, "whole_band_gap_of_the_insulating_spin_eV": 0.57, "list_of_orders_from_another_structure_or_filling": [{"order": "parallel spins on Sc1", "energy_meV_per_magnetic_atom": 0}, {"order": "spins opposed in 2/3 of the Sc1–Sc1 pairs at 8.30 Å", "energy_meV_per_magnetic_atom": 3.1}, {"order": "spins opposed in 5/6 of the Sc1–Sc1 pairs at 8.30 Å", "energy_meV_per_magnetic_atom": 4.0}, {"order": "spins opposed in 1/3 of the Sc1–Sc1 pairs at 8.30 Å (0.3 μB on Sc)", "energy_meV_per_magnetic_atom": 13.6}, {"order": "spins opposed in all of the Sc1–Sc1 pairs at 8.30 Å (0.3 μB on Sc)", "energy_meV_per_magnetic_atom": 14.9}]}, "structure": {"cell": {"a": 13.388, "c": 9.138}, "sites": [["Sc", "3a", 0, 0, 0], ["Sc", "18f", 0.0447, 0.1702, 0.3442], ["Rh", "3b", 0, 0, 0.5], ["Cl", "18f", 0.0236, 0.5845, 0.1579], ["Cl", "18f", 0.048, 0.1747, 0.8371]], "relaxed_in": "r²SCAN", "starting_structure": "a guess, made by putting other elements into another crystal's structure, and relaxing or resizing it with learned potentials"}, "ground_state": {"method": "r²SCAN", "program": "dft", "energy_above_hull_meV_per_atom": 15}, "notes_on_the_results": {"notes": ["By their coarse meshes of k-points, the list's energies can be several meV off.", "The runs in the list of orders had another structure, spin state or filling of the orbitals than the ground state, so their energies don't measure the coupling of its spins.", "The magnetic order is undecided, since the lowest states are too close to rank with confidence. The values are for one of them. The sites' moments are cancelled by an opposed spin that is spread over the other atoms and between them.", "This is the lowest state found from eight collinear starts. The list's distances and energies, per magnetic atom, are from rougher runs with fewer k-points, on the structure to which parallel spins first relaxed. With the two compared states relaxed and with the full k-points, the best other state lies within 0.1 meV per magnetic atom of it. The list leaves out the state without moments, which lies at +41. The atoms that count as magnetic here are 1/7 of the Sc.", "Parallel spins gain 35 meV per magnetic atom on leaving the crystal's symmetry, under which the electrons share a degenerate level's orbitals equally. That comes from filling some of those orbitals rather than others, together with the distortion, and mostly from the filling if the atoms hardly move.", "A distortion to a lower symmetry strains the crystal by up to 0.7% and shifts atoms by up to 0.06 Å, which is averaged out in the structure that is given.", "It is a half-metal, with its gap in the spin of the negative moments. The polarisation's average reaches an edge of that gap, so the polarisation isn't a half-metal's 100% in the other spin, and the crystal may only be near one."]}}